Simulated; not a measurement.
{"material": "P2/c YTaO₄(001) on F-43m GaAs(110)", "family": "junctions of semiconductors and insulators", "design": {"substrate": "GaAs", "film": "YTaO4", "fit": 1}, "method": "One abrupt interface between two stoichiometric slabs in vacuum, at 0 K, with the film strained to the substrate. Indices are on the axes of each space group's standard setting. Each crystal was relaxed beforehand in r²SCAN+rVV10 in VASP. The learned potential PET-MAD ranked its faces and endings, and with D3 chose the arrangement, and but for magnetic metals and some other magnets set the film's thinning and inner displacements and each slab's far face, which DFT holds as they are. r²SCAN+rVV10 in our DFT code (PAW, 480 eV, dipole correction) relaxed up to 6 Å on each side of the interface, and the same atoms of each slab alone, for up to three pairs of endings. The values are those of the pair with the highest work of separation less the cost of its two cuts, which is the potential's less what the bare slabs gain in DFT. Band edges are those of the unstrained bulk crystals in HSE06, plus any spin–orbit shift from r²SCAN in VASP, lined up by the atoms' potentials in each slab's middle, and followed to the interface along any field there.", "check_against_measurements": {"summary": "The valence offsets were compared with published measurements on 103 pairs, whatever face was measured, and the conduction offsets on 40, many of them derived from measured gaps. They were 0.91 and 0.93 eV off (root mean square). Half of the valence offsets were within 0.38 eV, but 19 missed by over 1 eV, and the worst by 3.9 eV. Sorted afterwards, those with a face that is said to be made neutral by a partly filled plane, or with a warning of a field, did no better than predicting no change, and those with a gap of over 6 eV were about 1.2 eV off. The work and the dipole are unchecked. About a fifth of the library was added after this comparison: most of its magnets, ordered alloys and semimetals, every crystal of over 24 atoms, and those with Pr, Nd or a noble gas.", "properties": {"valence offset": {"bar": "missed, with a mean error in a change of 0.92 eV, against a bar of 0.35 and 1.76 for predicting no change", "least_change_taken_as_resolved": "0.95 eV"}, "conduction offset": {"bar": "missed, with a mean error in a change of 0.70 eV, against a bar of 0.35 and 1.42 for predicting no change", "least_change_taken_as_resolved": "0.95 eV"}}}, "known_limit": "Our DFT code often warns that a k-mesh, which is shifted off Γ, lacks the crystal's symmetry. For 107 bulk crystals with that warning, the HSE06 gaps were within 0.1 eV of VASP's. Its effect on the slabs is untested.", "warnings": ["Nothing tests how far the two crystals would react in time, or whether this interface could be grown. Other faces, endings or oxygen contents can give very different values."], "caution": "Some of these results are doubtful; see the notes after them.", "substrate": {"formula": "GaAs", "space_group": "F-43m", "lattice_lengths_A": [5.65, 5.65, 5.65], "face": "(110)", "cells_in_the_ending": 1, "outer_planes_before_relaxing": "GaAs, GaAs at 2.0 Å", "on_the_relaxed_bare_face": "each element's outermost atom lies at a depth of 0.0 Å for As and 0.7 Å for Ga", "hse06_gap_eV": 1.31, "r2scan_rvv10_gap_without_spin_orbit_coupling_eV": 1.02, "spin_orbit_coupling_included": true, "bare_ionisation_energy_eV": 5.17, "bare_electron_affinity_eV": 3.86}, "film": {"formula": "YTaO4", "space_group": "P2/c", "lattice_lengths_A": [5.108, 5.432, 5.293], "face": "(001)", "cells_in_the_ending": 1, "outer_planes_before_relaxing": "O, O at 0.5 Å, YTa at 1.3 Å, O at 2.1 Å (the cut goes through a plane of O₂, and leaves it partly filled, with O)", "on_the_relaxed_bare_face": "each element's outermost atom lies at a depth of 0.0 Å for O, 1.0 Å for Y and 1.1 Å for Ta", "note": "The lattice lengths are the unstrained crystal's, and the bare levels the strained film's.", "hse06_gap_eV": 5.63, "r2scan_rvv10_gap_without_spin_orbit_coupling_eV": 4.56, "spin_orbit_coupling_included": true, "bare_ionisation_energy_eV": 8.64, "bare_electron_affinity_eV": 3.01}, "fit": "3 cells of YTaO₄(001) on 4 of GaAs(110), with [010] along [001], in 90.3 Å² and 222 atoms; the film is strained by +4.3% and +4.0% in the plane and −2.6% along its normal", "values": {"valence_offset_eV": -3.99, "conduction_offset_eV": 0.33, "work_of_separation_J_per_m2": 0.81, "shortest_distance_across_A": 1.94, "interface_dipole_eV": -0.52, "alignment": "straddling (type I), with the lower conduction edge in GaAs and the higher valence edge in GaAs"}, "standard_errors": {}, "definitions": {"valence_offset_eV": "The film's valence edge less the substrate's.", "conduction_offset_eV": "The film's conduction edge less the substrate's.", "work_of_separation_J_per_m2": "The energy to part the interface into two relaxed slabs, with the film still strained.", "shortest_distance_across_A": "The shortest distance between an atom of the substrate and one of the film.", "interface_dipole_eV": "How far joining raises the film's levels against the substrate's, from where a common vacuum level puts them."}, "search": ["the learned potential PET-MAD, with D3's dispersion, relaxed 32 placings, and has a work of separation of 0.82 J/m² for this one", "GaAs ends, before relaxing and in one cell of its face, in GaAs, GaAs at 2.0 Å", "YTaO₄ ends, before relaxing and in one cell of its face, in O, O at 0.5 Å, YTa at 1.3 Å, O at 2.1 Å (the cut goes through a plane of O₂, and leaves it partly filled, with O)"], "other_endings": [], "bonding": "shortest distance across 1.94 Å (O–Ga, the film's atom first); contacts within 1.17 times their covalent radii and 0.7 Å of both atoms' shortest: O–Ga 3.3 per nm² at 1.94–1.96 Å, Y–As 4.4 per nm² at 2.92–3.43 Å", "structure": {"cell_A": [[0.0, 5.65, 0.0], [-15.98, 0.0, 0.0], [0.0, 0.0, 56.0]], "symbols": "Ga As Ga As Ga As Ga As Ga As Ga As Ga As Ga As Ga As Ga As Ga As Ga As Ga As Ga As Ga As Ga As Ga As Ga As Ga As Ga As Ga As Ga As Ga As Ga As Ga As Ga As Ga As Ga As Ga As Ga As Ga As Ga As Ga As Ga As Ga As Ga As Ga As Ga As Ga As Ga As Ga As Ga As Ga As Ga As Ga As Ga As Ga As Ga As O O Y Ta O O O O Y Ta O O O O Y Ta O O O O Y Ta O O O O Y Ta O O O O Y Ta O O O O Y Ta O O O O Y Ta O O O O Y Ta O O O O Y Ta O O O O Y Ta O O O O Y Ta O O O O Y Ta O O O O Y Ta O O O O Y Ta O O O O Y Ta O O O O Y Ta O O O O Y Ta O O O O Y Ta O O O O Y Ta O O O O Y Ta O O", "substrate_atoms": 96, "positions_from_the_learned_potential_A": [[-9.99, 2.42, 7.87], [-11.99, 1.23, 7.2], [-11.99, 0.01, 9.35], [-9.99, 4.25, 9.45], [-9.99, 2.81, 11.45], [-11.99, 1.39, 11.42], [-11.98, 0.0, 13.43], [-9.99, 4.24, 13.43], [-9.99, 2.82, 15.43], [-11.98, 1.41, 15.43], [-11.98, 0.0, 17.42], [-9.99, 4.24, 17.42], [-9.99, 2.82, 19.42], [-11.98, 1.41, 19.42], [-11.98, 0.0, 21.42], [-9.99, 4.24, 21.42], [-9.99, 2.82, 23.42], [-11.98, 1.41, 23.42], [-12.0, 5.6, 25.34], [-9.98, 4.26, 25.38], [-10.02, 2.88, 27.4], [-11.99, 1.46, 27.25], [-11.96, 5.34, 28.81], [-10.05, 4.13, 29.47], [-6.0, 2.42, 7.87], [-8.0, 1.23, 7.2], [-7.99, 0.01, 9.35], [-6.0, 4.25, 9.45], [-5.99, 2.81, 11.45], [-7.99, 1.39, 11.42], [-7.99, 0.0, 13.43], [-5.99, 4.24, 13.43], [-5.99, 2.82, 15.43], [-7.99, 1.41, 15.43], [-7.99, 0.0, 17.42], [-5.99, 4.24, 17.42], [-5.99, 2.82, 19.42], [-7.99, 1.41, 19.42], [-7.99, 0.0, 21.42], [-5.99, 4.24, 21.42], [-5.99, 2.82, 23.42], [-7.99, 1.41, 23.42], [-7.97, 0.03, 25.43], [-6.0, 4.22, 25.43], [-6.0, 2.87, 27.5], [-8.03, 1.5, 27.39], [-8.1, 5.53, 29.17], [-6.07, 4.3, 29.44], [-2.0, 2.42, 7.87], [-4.0, 1.23, 7.2], [-4.0, 0.01, 9.35], [-2.0, 4.25, 9.45], [-2.0, 2.81, 11.45], [-4.0, 1.39, 11.42], [-3.99, 0.0, 13.43], [-2.0, 4.24, 13.43], [-2.0, 2.82, 15.43], [-3.99, 1.41, 15.43], [-3.99, 0.0, 17.42], [-2.0, 4.24, 17.42], [-2.0, 2.82, 19.42], [-3.99, 1.41, 19.42], [-3.99, 0.0, 21.42], [-2.0, 4.24, 21.42], [-2.0, 2.82, 23.42], [-3.99, 1.41, 23.42], [-4.0, 5.64, 25.43], [-1.98, 4.21, 25.43], [-1.95, 2.73, 27.4], [-4.0, 1.44, 27.39], [-3.94, 5.46, 29.19], [-2.04, 4.01, 29.4], [-13.99, 2.42, 7.87], [-0.01, 1.23, 7.2], [-0.0, 0.01, 9.35], [-13.98, 4.25, 9.45], [-13.98, 2.81, 11.45], [-0.0, 1.39, 11.42], [-15.98, 0.0, 13.43], [-13.98, 4.24, 13.43], [-13.98, 2.82, 15.43], [0.0, 1.41, 15.43], [0.0, 0.0, 17.42], [-13.98, 4.24, 17.42], [-13.98, 2.82, 19.42], [-15.98, 1.41, 19.42], [-15.98, 0.0, 21.42], [-13.98, 4.24, 21.42], [-13.98, 2.82, 23.42], [0.0, 1.41, 23.42], [-15.97, 5.65, 25.44], [-14.0, 4.2, 25.43], [-13.99, 2.8, 27.47], [-15.93, 1.33, 27.5], [-15.93, 5.31, 29.36], [-13.82, 4.06, 29.57], [-11.93, 5.56, 48.8], [-15.41, 2.29, 48.42], [-13.97, 3.83, 47.51], [-0.57, 1.05, 47.63], [-12.67, 2.14, 46.93], [-15.24, 0.03, 46.51], [-12.44, 5.08, 46.21], [-15.16, 3.07, 45.8], [-13.69, 1.2, 45.09], [-0.43, 4.3, 45.06], [-12.26, 3.07, 44.29], [-15.02, 5.01, 43.79], [-12.07, 0.12, 43.77], [-14.82, 2.02, 43.26], [-13.38, 3.86, 42.49], [-0.06, 0.8, 42.5], [-1.29, 2.02, 41.72], [-14.71, 0.13, 41.17], [-1.09, 4.97, 41.26], [-14.51, 3.08, 40.7], [-13.07, 1.24, 39.94], [-15.73, 4.3, 39.93], [-0.97, 3.08, 39.16], [-14.39, 4.97, 38.61], [-0.77, 0.13, 38.7], [-14.2, 2.02, 38.14], [-12.76, 3.86, 37.37], [-15.42, 0.8, 37.38], [-0.66, 2.02, 36.61], [-14.03, 0.12, 36.05], [-0.38, 4.9, 36.17], [-13.83, 3.04, 35.54], [-12.43, 1.15, 34.75], [-14.98, 4.32, 34.81], [-0.17, 3.02, 33.91], [-13.71, 4.94, 33.52], [-0.31, 0.26, 33.71], [-13.55, 1.99, 32.82], [-12.15, 3.67, 32.26], [-15.36, 1.51, 32.46], [-0.05, 2.79, 31.4], [-15.85, 0.13, 31.23], [-1.28, 5.56, 48.8], [-4.75, 2.29, 48.42], [-3.31, 3.83, 47.51], [-5.9, 1.05, 47.63], [-2.02, 2.14, 46.93], [-4.59, 0.03, 46.51], [-1.79, 5.08, 46.21], [-4.5, 3.07, 45.8], [-3.04, 1.2, 45.09], [-5.76, 4.3, 45.06], [-1.6, 3.07, 44.29], [-4.37, 5.01, 43.79], [-1.42, 0.12, 43.77], [-4.17, 2.02, 43.26], [-2.73, 3.86, 42.49], [-5.39, 0.8, 42.5], [-6.61, 2.02, 41.72], [-4.05, 0.13, 41.17], [-6.42, 4.97, 41.26], [-3.86, 3.08, 40.7], [-2.42, 1.24, 39.94], [-5.08, 4.3, 39.93], [-6.3, 3.08, 39.16], [-3.74, 4.97, 38.61], [-6.1, 0.13, 38.7], [-3.54, 2.02, 38.14], [-2.1, 3.86, 37.37], [-4.76, 0.8, 37.38], [-5.98, 2.02, 36.61], [-3.41, 0.16, 36.09], [-5.8, 5.03, 36.06], [-3.21, 3.18, 35.54], [-1.9, 1.36, 34.86], [-4.42, 4.4, 34.77], [-5.61, 3.11, 34.05], [-3.11, 5.31, 33.6], [-5.59, 0.11, 33.4], [-2.83, 2.38, 32.96], [-1.47, 4.26, 32.29], [-4.28, 1.28, 32.39], [-5.53, 2.31, 31.59], [-3.56, 0.34, 30.99], [-6.61, 5.56, 48.8], [-10.08, 2.29, 48.42], [-8.64, 3.83, 47.51], [-11.22, 1.05, 47.63], [-7.34, 2.14, 46.93], [-9.91, 0.03, 46.51], [-7.12, 5.08, 46.21], [-9.83, 3.07, 45.8], [-8.37, 1.2, 45.09], [-11.08, 4.3, 45.06], [-6.93, 3.07, 44.29], [-9.69, 5.01, 43.79], [-6.75, 0.12, 43.77], [-9.5, 2.02, 43.26], [-8.06, 3.86, 42.49], [-10.72, 0.8, 42.5], [-11.94, 2.02, 41.72], [-9.38, 0.13, 41.17], [-11.74, 4.97, 41.26], [-9.18, 3.08, 40.7], [-7.74, 1.24, 39.94], [-10.41, 4.3, 39.93], [-11.62, 3.08, 39.16], [-9.07, 4.97, 38.61], [-11.43, 0.13, 38.7], [-8.87, 2.02, 38.14], [-7.43, 3.86, 37.37], [-10.09, 0.8, 37.38], [-11.31, 2.02, 36.61], [-8.77, 0.12, 36.07], [-11.14, 5.0, 36.02], [-8.54, 3.1, 35.56], [-7.14, 1.27, 34.83], [-9.78, 4.29, 34.78], [-10.98, 2.97, 34.04], [-8.41, 5.17, 33.62], [-10.85, 5.55, 33.33], [-8.26, 2.29, 33.03], [-6.86, 3.97, 32.31], [-9.46, 1.01, 32.33], [-10.78, 1.96, 31.52], [-8.3, 0.26, 31.08]], "relaxed_positions_A": [[-9.99, 2.42, 7.87], [-11.99, 1.23, 7.2], [-11.99, 0.01, 9.35], [-9.99, 4.25, 9.45], [-9.99, 2.81, 11.45], [-11.99, 1.39, 11.42], [-11.98, 0.0, 13.43], [-9.99, 4.24, 13.43], [-9.99, 2.82, 15.43], [-11.98, 1.41, 15.43], [-11.98, 0.0, 17.42], [-9.99, 4.24, 17.42], [-9.99, 2.82, 19.42], [-11.98, 1.41, 19.42], [-11.98, 0.0, 21.42], [-9.99, 4.24, 21.42], [-9.99, 2.82, 23.42], [-11.98, 1.41, 23.42], [-12.0, 5.6, 25.34], [-9.98, 4.25, 25.4], [-10.02, 2.86, 27.41], [-11.99, 1.45, 27.26], [-11.97, 5.35, 28.84], [-10.05, 4.12, 29.51], [-6.0, 2.42, 7.87], [-8.0, 1.23, 7.2], [-7.99, 0.01, 9.35], [-6.0, 4.25, 9.45], [-5.99, 2.81, 11.45], [-7.99, 1.39, 11.42], [-7.99, 0.0, 13.43], [-5.99, 4.24, 13.43], [-5.99, 2.82, 15.43], [-7.99, 1.41, 15.43], [-7.99, 0.0, 17.42], [-5.99, 4.24, 17.42], [-5.99, 2.82, 19.42], [-7.99, 1.41, 19.42], [-7.99, 0.0, 21.42], [-5.99, 4.24, 21.42], [-5.99, 2.82, 23.42], [-7.99, 1.41, 23.42], [-7.98, 0.03, 25.43], [-6.0, 4.23, 25.43], [-6.0, 2.87, 27.49], [-8.02, 1.5, 27.4], [-8.1, 5.51, 29.17], [-6.05, 4.3, 29.44], [-2.0, 2.42, 7.87], [-4.0, 1.23, 7.2], [-4.0, 0.01, 9.35], [-2.0, 4.25, 9.45], [-2.0, 2.81, 11.45], [-4.0, 1.39, 11.42], [-3.99, 0.0, 13.43], [-2.0, 4.24, 13.43], [-2.0, 2.82, 15.43], [-3.99, 1.41, 15.43], [-3.99, 0.0, 17.42], [-2.0, 4.24, 17.42], [-2.0, 2.82, 19.42], [-3.99, 1.41, 19.42], [-3.99, 0.0, 21.42], [-2.0, 4.24, 21.42], [-2.0, 2.82, 23.42], [-3.99, 1.41, 23.42], [-4.0, 5.64, 25.42], [-1.98, 4.22, 25.42], [-1.95, 2.73, 27.38], [-4.01, 1.43, 27.39], [-3.92, 5.45, 29.18], [-2.03, 4.0, 29.39], [-13.99, 2.42, 7.87], [-0.01, 1.23, 7.2], [-0.0, 0.01, 9.35], [-13.98, 4.25, 9.45], [-13.98, 2.81, 11.45], [-0.0, 1.39, 11.42], [-15.98, 0.0, 13.43], [-13.98, 4.24, 13.43], [-13.98, 2.82, 15.43], [0.0, 1.41, 15.43], [0.0, 0.0, 17.42], [-13.98, 4.24, 17.42], [-13.98, 2.82, 19.42], [-15.98, 1.41, 19.42], [-15.98, 0.0, 21.42], [-13.98, 4.24, 21.42], [-13.98, 2.82, 23.42], [0.0, 1.41, 23.42], [-15.97, 5.65, 25.43], [-14.0, 4.21, 25.43], [-13.98, 2.8, 27.46], [-15.93, 1.32, 27.5], [-15.93, 5.3, 29.34], [-13.83, 4.05, 29.58], [-11.95, 5.57, 48.79], [-15.42, 2.3, 48.41], [-13.98, 3.84, 47.5], [-0.59, 1.06, 47.62], [-12.69, 2.15, 46.92], [-15.26, 0.04, 46.5], [-12.46, 5.09, 46.2], [-15.17, 3.08, 45.79], [-13.71, 1.21, 45.08], [-0.45, 4.32, 45.05], [-12.28, 3.08, 44.28], [-15.04, 5.02, 43.78], [-12.09, 0.13, 43.76], [-14.84, 2.03, 43.25], [-13.4, 3.87, 42.48], [-0.08, 0.81, 42.49], [-1.3, 2.03, 41.71], [-14.72, 0.14, 41.16], [-1.11, 4.99, 41.25], [-14.53, 3.09, 40.69], [-13.09, 1.25, 39.93], [-15.75, 4.31, 39.92], [-0.99, 3.09, 39.15], [-14.41, 4.98, 38.6], [-0.79, 0.14, 38.69], [-14.21, 2.03, 38.13], [-12.77, 3.87, 37.36], [-15.43, 0.81, 37.37], [-0.68, 2.03, 36.6], [-14.03, 0.14, 36.05], [-0.38, 4.91, 36.18], [-13.85, 3.07, 35.55], [-12.44, 1.16, 34.72], [-14.98, 4.35, 34.8], [-0.17, 3.06, 33.91], [-13.7, 4.96, 33.53], [-0.29, 0.32, 33.72], [-13.54, 2.01, 32.8], [-12.12, 3.66, 32.21], [-15.36, 1.53, 32.44], [-0.09, 2.82, 31.41], [-15.85, 0.16, 31.21], [-1.3, 5.57, 48.79], [-4.77, 2.3, 48.41], [-3.33, 3.84, 47.5], [-5.91, 1.06, 47.62], [-2.03, 2.15, 46.92], [-4.6, 0.04, 46.5], [-1.81, 5.09, 46.2], [-4.52, 3.08, 45.79], [-3.06, 1.21, 45.08], [-5.78, 4.32, 45.05], [-1.62, 3.08, 44.28], [-4.38, 5.02, 43.78], [-1.44, 0.13, 43.76], [-4.19, 2.03, 43.25], [-2.75, 3.87, 42.48], [-5.41, 0.81, 42.49], [-6.63, 2.03, 41.71], [-4.07, 0.14, 41.16], [-6.43, 4.99, 41.25], [-3.87, 3.09, 40.69], [-2.43, 1.25, 39.93], [-5.1, 4.31, 39.92], [-6.32, 3.09, 39.15], [-3.76, 4.98, 38.6], [-6.12, 0.14, 38.69], [-3.56, 2.03, 38.13], [-2.12, 3.87, 37.36], [-4.78, 0.81, 37.37], [-6.0, 2.03, 36.6], [-3.43, 0.18, 36.09], [-5.8, 5.03, 36.08], [-3.23, 3.2, 35.56], [-1.92, 1.39, 34.83], [-4.43, 4.43, 34.77], [-5.62, 3.14, 34.05], [-3.1, 5.33, 33.6], [-5.58, 0.13, 33.43], [-2.86, 2.42, 32.97], [-1.49, 4.3, 32.24], [-4.28, 1.28, 32.38], [-5.57, 2.27, 31.6], [-3.53, 0.37, 30.99], [-6.62, 5.57, 48.79], [-10.1, 2.3, 48.41], [-8.66, 3.84, 47.5], [-11.24, 1.06, 47.62], [-7.36, 2.15, 46.92], [-9.93, 0.04, 46.5], [-7.13, 5.09, 46.2], [-9.85, 3.08, 45.79], [-8.38, 1.21, 45.08], [-11.1, 4.32, 45.05], [-6.95, 3.08, 44.28], [-9.71, 5.02, 43.78], [-6.76, 0.13, 43.76], [-9.51, 2.03, 43.25], [-8.07, 3.87, 42.48], [-10.73, 0.81, 42.49], [-11.96, 2.03, 41.71], [-9.4, 0.14, 41.16], [-11.76, 4.99, 41.25], [-9.2, 3.09, 40.69], [-7.76, 1.25, 39.93], [-10.42, 4.31, 39.92], [-11.64, 3.09, 39.15], [-9.08, 4.98, 38.6], [-11.44, 0.14, 38.69], [-8.89, 2.03, 38.13], [-7.45, 3.87, 37.36], [-10.11, 0.81, 37.37], [-11.33, 2.03, 36.6], [-8.77, 0.14, 36.07], [-11.14, 4.99, 36.05], [-8.55, 3.12, 35.57], [-7.15, 1.29, 34.81], [-9.79, 4.31, 34.78], [-10.98, 3.0, 34.04], [-8.4, 5.17, 33.62], [-10.85, 5.58, 33.37], [-8.27, 2.3, 33.03], [-6.86, 3.97, 32.29], [-9.45, 0.99, 32.32], [-10.79, 1.92, 31.52], [-8.28, 0.28, 31.08]], "largest_force_eV_per_A": 0.048}, "notes_on_the_results": {"warnings": ["In the slab of YTaO₄, the elements' potentials have shifted from the bulk's by amounts that differ by 0.53 eV, and their mean places its edges.", "YTaO₄'s bare levels, and so the dipole, are those of its partly filled plane, and may be far from a real surface's. So may the line-up, where the crystals hardly bond.", "The joined cell has rearranged, moving an atom of O in YTaO₄ by 2.4 Å, and another search could end elsewhere.", "Alone, the slab of YTaO₄ has rearranged, moving an atom of O by 2.2 Å, much as in the joined cell. Its bare levels are that slab's, and the work is measured against it."]}, "run_times": ["structure search with the learned potential PET-MAD and D3 (222 atoms): 694 s on 16 vCPUs (AMD EPYC).", "r²SCAN+rVV10 potentials and edges of a bulk crystal in our DFT code, 2 runs (2 to 12 atoms): 4 to 9 s each on 16 vCPUs (AMD EPYC, Intel Xeon).", "HSE06 band edges of a bulk crystal in our DFT code, 2 runs (2 to 12 atoms): 11 to 12 s each on 16 vCPUs (AMD EPYC, Intel Xeon).", "r²SCAN+rVV10 relaxation of a slab in our DFT code, 3 runs (96 to 222 atoms): 73 to 2,260 s each on 16 vCPUs (AMD EPYC).", "r²SCAN+rVV10 single point of a slab in our DFT code, 3 runs (96 to 222 atoms): 65 to 588 s each on 16 vCPUs (AMD EPYC)."]}